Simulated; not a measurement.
{"material": "Cmcm YGe(010) on Pnma SrCaGe(001)", "family": "metals on semiconductors and insulators", "design": {"substrate": "SrCaGe", "film": "YGe", "fit": 1}, "method": "One abrupt interface between two stoichiometric slabs in vacuum, at 0 K, with the film strained to the substrate. Indices are on the axes of each space group's standard setting. Each crystal was relaxed beforehand in r²SCAN+rVV10 in VASP. The learned potential PET-MAD ranked its faces and endings, and with D3 chose the arrangement, and but for magnetic metals and some other magnets set the film's thinning and inner displacements and each slab's far face, which DFT holds as they are. r²SCAN+rVV10 in our DFT code (PAW, 480 eV, dipole correction) relaxed up to 6 Å on each side of the interface, and the same atoms of each slab alone, for up to three pairs of endings. The values are those of the pair with the highest work of separation less the cost of its two cuts, which is the potential's less what the bare slabs gain in DFT. Band edges are those of the unstrained bulk crystals in HSE06, plus any spin–orbit shift from r²SCAN in VASP, lined up by the atoms' potentials in each slab's middle, and followed to the interface along any field there.", "check_against_measurements": {"summary": "The barriers were compared with published measurements on 249 pairs, whatever face was measured and with a pair's two barriers related by its measured gap, and were 0.45 eV off for electrons and 0.53 for holes (root mean square), with the largest misses on wide gaps. Their differences between two substrates under one metal beat predicting none, though for electrons only narrowly without the gaps of over 5 eV, but those between two metals on one substrate didn't: they were 0.44 eV off against 0.38, though 70% of those measured at 0.2 eV or more had the right sign. The works were compared with those of 62 pairs, mostly from liquid drops on ceramics or glass and then raised by 28% (the median by which the solid metals' calculated surface energies exceed their liquids' measured surface tensions), and were 0.76 J/m² too high on average, most of all on nitrides, SiC and diamond, and their differences were worse than predicting none (1.04 against 0.54 J/m²). The dipole is unchecked. Where two metals' barriers were calculated to differ by 0.65 eV or more, the measured difference was typically a third of that, so a ranking of metals is the calculation's, and may not hold in real contacts. The 25 electron barriers that were calculated at 0.6 eV or less, with 1.5 eV or more for holes, were 0.5 eV too low on average. About a fifth of the library was added after this comparison: most of its magnets, ordered alloys and semimetals, every crystal of over 24 atoms, and those with Pr, Nd or a noble gas. Eleven electron barriers with those metals, seven of them Cr's, were then 0.77 eV off, or 0.43 without Cr on BN, which was 2.2 eV too low. Three more were stopped unfinished.", "properties": {"electron barrier": {"bar": "missed, with an error in a change of substrate of 0.63 eV, against a bar of 0.40 and 1.31 for predicting no change", "least_change_taken_as_resolved": "0.65 eV"}, "hole barrier": {"bar": "missed, with an error in a change of substrate of 0.80 eV, against a bar of 0.40 and 1.71 for predicting no change", "least_change_taken_as_resolved": "0.8 eV"}}, "failed": {"a barrier's change between two metals on one substrate": "an error of 0.44 eV, against a bar of 0.40 and 0.38 for predicting no change", "work of separation": "an error in a change of 1.04 J/m², against a bar of 0.45 and 0.54 for predicting no change"}}, "known_limit": "Against measurements of liquid metals on crystals with a gap, this method's works of separation did worse than predicting no change. They are those of ideal, clean faces, and can be many times the measured ones, above all on diamond, SiC and nitrides.", "warnings": ["Nothing tests how far the two crystals would react in time, or whether this interface could be grown. Other faces, endings or oxygen contents can give very different values."], "substrate": {"formula": "SrCaGe", "space_group": "Pnma", "lattice_lengths_A": [8.089, 4.923, 9.116], "face": "(001)", "cells_in_the_ending": 1, "outer_planes_before_relaxing": "Sr, CaGe at 0.8 Å, CaGe at 2.5 Å", "on_the_relaxed_bare_face": "each element's outermost atom lies at a depth of 0.0 Å for Sr, 0.8 Å for Ca and 0.8 Å for Ge", "hse06_gap_eV": 0.86, "r2scan_rvv10_gap_without_spin_orbit_coupling_eV": 0.73, "spin_orbit_coupling_included": true, "bare_ionisation_energy_eV": 2.68, "bare_electron_affinity_eV": 1.82}, "film": {"formula": "YGe", "space_group": "Cmcm", "lattice_lengths_A": [4.276, 10.685, 3.942], "face": "(010)", "cells_in_the_ending": 1, "outer_planes_before_relaxing": "Ge, Y at 0.6 Å, Y at 3.0 Å", "on_the_relaxed_bare_face": "each element's outermost atom lies at a depth of 0.0 Å for Ge and 0.2 Å for Y", "note": "The lattice lengths are the unstrained crystal's, and the bare levels the strained film's.", "bare_work_function_eV": 4.43}, "fit": "7 cells of YGe(010) on 3 of SrCaGe(001), with [201] along [1-10], in 119.5 Å² and 174 atoms; the film is strained by +3.5% and −2.2% in the plane and +0.1% along its normal", "values": {"electron_barrier_eV": 0.4, "hole_barrier_eV": 0.46, "work_of_separation_J_per_m2": 1.21, "shortest_distance_across_A": 2.67, "interface_dipole_eV": 2.22}, "standard_errors": {"work_of_separation_J_per_m2": 0.03, "interface_dipole_eV": 0.91, "shortest_distance_across_A": 0.18}, "definitions": {"electron_barrier_eV": "The substrate's conduction edge less the Fermi level.", "hole_barrier_eV": "The Fermi level less the substrate's valence edge.", "work_of_separation_J_per_m2": "The energy to part the interface into two relaxed slabs, with the film still strained.", "shortest_distance_across_A": "The shortest distance between an atom of the substrate and one of the film.", "interface_dipole_eV": "How far joining raises the film's levels against the substrate's, from where a common vacuum level puts them.", "standard_errors": "Rough allowances for tied endings, a field in a slab, charge in r²SCAN's bands or a semimetal's gap on the k-mesh. They aren't statistical, and leave out the method's own error."}, "search": ["the learned potential PET-MAD, with D3's dispersion, relaxed 32 placings of 2 pairs of endings, and has a work of separation of 1.28 J/m² for this one", "SrCaGe ends, before relaxing and in one cell of its face, in Sr, CaGe at 0.8 Å, CaGe at 2.5 Å", "YGe ends, before relaxing and in one cell of its face, in Ge, Y at 0.6 Å, Y at 3.0 Å"], "other_endings": ["in the same DFT with YGe ending in Y, Ge at 0.6 Å, Ge at 2.4 Å, Y at 3.0 Å, which ranks 0.01 J/m² behind: electron barrier 0.40 eV, hole barrier 0.46 eV, dipole +0.39 eV and work of separation 1.15 J/m², with a bare work function of 2.61 eV for YGe and Y–Ge nearest across (its joined cell's furthest atom, of Ge, moved 0.89 Å)", "another pair of endings ties with the first, in this ranking or in the potential's alone, so its values could have come first"], "bonding": "shortest distance across 2.67 Å (Ge–Ge, the film's atom first); contacts within 1.17 times their covalent radii and 0.7 Å of both atoms' shortest: Ge–Ge 1.7 per nm² at 2.67–2.69 Å, Ge–Sr 2.5 per nm² at 2.89–3.03 Å, Ge–Ca 3.3 per nm² at 2.93–3.42 Å, Y–Ge 2.5 per nm² at 3.03–3.27 Å, Y–Sr 2.5 per nm² at 3.55–3.59 Å, Y–Ca 1.7 per nm² at 3.83 Å", "structure": {"cell_A": [[4.923, 8.089, 0.0], [-9.845, 8.089, 0.0], [0.0, 0.0, 51.2]], "symbols": "Sr Ge Ca Ca Ge Sr Sr Ge Ca Ca Ge Sr Sr Ge Ca Ca Ge Sr Sr Ge Ca Ca Ge Sr Sr Ge Ca Ca Ge Sr Sr Ge Ca Ca Ge Sr Sr Ge Ca Ca Ge Sr Sr Ge Ca Ca Ge Sr Sr Ge Ca Ca Ge Sr Sr Ge Ca Ca Ge Sr Sr Ge Ca Ca Ge Sr Sr Ge Ca Ca Ge Sr Sr Ge Ca Ca Ge Sr Sr Ge Ca Ca Ge Sr Sr Ge Ca Ca Ge Sr Ge Y Y Ge Ge Y Y Ge Ge Y Y Ge Ge Y Y Ge Ge Y Y Ge Ge Y Y Ge Ge Y Y Ge Ge Y Y Ge Ge Y Y Ge Ge Y Y Ge Ge Y Y Ge Ge Y Y Ge Ge Y Y Ge Ge Y Y Ge Ge Y Y Ge Ge Y Y Ge Ge Y Y Ge Ge Y Y Ge Ge Y Y Ge Ge Y Y Ge Ge Y Y Ge", "substrate_atoms": 90, "positions_from_the_learned_potential_A": [[-1.23, 11.81, 6.83], [-3.69, 10.06, 7.67], [-8.62, 7.1, 7.65], [-1.23, 9.22, 9.13], [-6.16, 6.14, 9.27], [-3.69, 12.03, 10.07], [-8.61, 7.97, 11.34], [-1.23, 10.25, 12.02], [-6.15, 5.24, 12.31], [-3.69, 10.94, 13.67], [-3.69, 14.02, 13.96], [-1.23, 8.26, 14.62], [-1.23, 12.31, 15.92], [-3.69, 9.98, 16.58], [-3.69, 14.98, 16.87], [-1.23, 9.28, 18.23], [-6.15, 6.2, 18.52], [-3.69, 11.96, 19.18], [-8.61, 7.91, 20.48], [-1.23, 10.25, 21.14], [-6.15, 5.24, 21.43], [-3.69, 10.94, 22.78], [-3.69, 14.02, 23.07], [-1.24, 8.27, 23.74], [-1.22, 12.29, 24.98], [-3.71, 9.96, 25.65], [-3.67, 15.09, 25.97], [-1.31, 9.17, 27.52], [-6.18, 6.19, 27.81], [-3.75, 12.19, 27.94], [-6.15, 11.81, 6.83], [-8.62, 10.06, 7.67], [1.23, 7.1, 7.65], [-6.15, 9.22, 9.13], [3.69, 6.14, 9.27], [1.23, 3.94, 10.07], [1.23, 7.97, 11.34], [-6.15, 10.25, 12.02], [-6.15, 13.33, 12.31], [1.23, 2.85, 13.67], [1.23, 5.93, 13.96], [-6.15, 8.26, 14.62], [-6.15, 12.31, 15.92], [-8.61, 9.98, 16.58], [1.23, 6.89, 16.87], [-6.15, 9.28, 18.23], [3.69, 6.2, 18.52], [1.23, 3.87, 19.18], [1.23, 7.91, 20.48], [-6.15, 10.25, 21.14], [-6.15, 13.33, 21.43], [1.23, 2.85, 22.78], [1.23, 5.93, 23.07], [-6.13, 8.29, 23.75], [-6.13, 12.27, 24.85], [-8.63, 9.92, 25.6], [1.19, 7.03, 26.07], [-6.25, 9.27, 27.57], [-6.14, 14.17, 27.26], [1.31, 4.08, 27.79], [-1.23, 3.72, 6.83], [1.23, 10.06, 7.67], [-3.7, 7.1, 7.65], [-1.23, 1.13, 9.13], [-1.24, 6.14, 9.27], [-3.69, 3.94, 10.07], [-3.69, 7.97, 11.34], [-1.23, 2.16, 12.02], [-1.23, 5.24, 12.31], [1.23, 10.94, 13.67], [-3.69, 5.93, 13.96], [3.69, 8.26, 14.62], [-1.23, 4.22, 15.92], [1.23, 9.98, 16.58], [-3.69, 6.89, 16.87], [-1.23, 1.19, 18.23], [-1.23, 6.2, 18.52], [-3.69, 3.87, 19.18], [-3.69, 7.91, 20.48], [-1.23, 2.16, 21.14], [-1.23, 5.24, 21.43], [1.23, 10.94, 22.78], [-3.69, 5.93, 23.07], [3.68, 8.22, 23.8], [-1.23, 4.15, 24.97], [1.18, 9.96, 25.69], [-3.7, 7.07, 26.16], [3.74, 9.05, 27.52], [-1.25, 6.06, 27.76], [-3.72, 4.04, 27.88], [3.02, 5.79, 44.37], [3.73, 8.68, 44.14], [3.03, 5.79, 41.55], [3.73, 8.68, 40.93], [-5.06, 15.03, 39.16], [1.97, 7.52, 38.59], [-5.06, 15.03, 36.2], [0.57, 1.74, 35.63], [2.99, 5.81, 33.86], [3.74, 8.65, 33.23], [-8.29, 8.01, 30.57], [3.72, 8.82, 30.44], [0.91, 9.26, 44.37], [-3.31, 4.06, 44.14], [0.92, 9.26, 41.55], [-3.3, 4.06, 40.93], [-2.25, 2.32, 39.16], [-0.14, 10.99, 38.59], [-2.25, 2.32, 36.2], [-1.54, 5.21, 35.63], [0.92, 9.21, 33.81], [-3.3, 4.07, 33.4], [-0.53, 3.49, 30.78], [-3.33, 4.08, 30.74], [-0.49, 3.48, 44.37], [0.21, 6.37, 44.14], [-0.49, 3.48, 41.55], [0.21, 6.37, 40.93], [1.27, 4.63, 39.16], [-1.54, 5.21, 38.59], [1.27, 4.63, 36.2], [1.97, 7.52, 35.63], [-0.46, 3.49, 33.83], [0.21, 6.36, 33.1], [3.16, 5.92, 30.23], [0.24, 6.39, 30.02], [-1.2, 12.73, 44.37], [-5.42, 7.53, 44.14], [-1.19, 12.72, 41.55], [-5.41, 7.52, 40.93], [-4.36, 5.79, 39.16], [-7.17, 6.36, 38.59], [-4.36, 5.79, 36.2], [-3.65, 8.68, 35.63], [-1.2, 12.74, 33.87], [-5.41, 7.48, 33.12], [-2.58, 6.95, 30.47], [-5.43, 7.52, 30.05], [-2.6, 6.95, 44.37], [-1.9, 9.84, 44.14], [-2.6, 6.94, 41.55], [-1.9, 9.84, 40.93], [-0.84, 8.1, 39.16], [-3.65, 8.68, 38.59], [-0.84, 8.1, 36.2], [-0.14, 10.99, 35.63], [-2.6, 6.97, 33.79], [-1.88, 9.83, 33.21], [0.93, 9.33, 30.73], [-1.89, 9.93, 30.29], [-8.23, 8.11, 44.37], [-7.53, 10.99, 44.14], [-8.22, 8.1, 41.55], [-7.52, 10.99, 40.93], [-6.47, 9.25, 39.16], [0.57, 1.74, 38.59], [-6.47, 9.25, 36.2], [-5.76, 12.14, 35.63], [-8.2, 8.11, 33.81], [-7.51, 11.0, 33.2], [-4.69, 10.38, 30.87], [-7.47, 10.89, 30.32], [-4.71, 10.42, 44.37], [-4.01, 13.3, 44.14], [-4.71, 10.41, 41.55], [-4.01, 13.3, 40.93], [-2.95, 11.57, 39.16], [-5.76, 12.14, 38.59], [-2.95, 11.57, 36.2], [-7.17, 6.36, 35.63], [-4.7, 10.35, 33.84], [-4.03, 13.32, 33.37], [-1.21, 12.75, 30.69], [-4.01, 13.23, 30.7]], "relaxed_positions_A": [[-1.23, 11.81, 6.83], [-3.69, 10.06, 7.67], [-8.62, 7.1, 7.65], [-1.23, 9.22, 9.13], [-6.16, 6.14, 9.27], [-3.69, 12.03, 10.07], [-8.61, 7.97, 11.34], [-1.23, 10.25, 12.02], [-6.15, 5.24, 12.31], [-3.69, 10.94, 13.67], [-3.69, 14.02, 13.96], [-1.23, 8.26, 14.62], [-1.23, 12.31, 15.92], [-3.69, 9.98, 16.58], [-3.69, 14.98, 16.87], [-1.23, 9.28, 18.23], [-6.15, 6.2, 18.52], [-3.69, 11.96, 19.18], [-8.61, 7.91, 20.48], [-1.23, 10.25, 21.14], [-6.15, 5.24, 21.43], [-3.69, 10.94, 22.78], [-3.69, 14.02, 23.07], [-1.24, 8.28, 23.73], [-1.21, 12.3, 24.98], [-3.7, 9.95, 25.64], [-3.67, 15.09, 25.97], [-1.31, 9.17, 27.52], [-6.18, 6.19, 27.85], [-3.74, 12.18, 27.93], [-6.15, 11.81, 6.83], [-8.62, 10.06, 7.67], [1.23, 7.1, 7.65], [-6.15, 9.22, 9.13], [3.69, 6.14, 9.27], [1.23, 3.94, 10.07], [1.23, 7.97, 11.34], [-6.15, 10.25, 12.02], [-6.15, 13.33, 12.31], [1.23, 2.85, 13.67], [1.23, 5.93, 13.96], [-6.15, 8.26, 14.62], [-6.15, 12.31, 15.92], [-8.61, 9.98, 16.58], [1.23, 6.89, 16.87], [-6.15, 9.28, 18.23], [3.69, 6.2, 18.52], [1.23, 3.87, 19.18], [1.23, 7.91, 20.48], [-6.15, 10.25, 21.14], [-6.15, 13.33, 21.43], [1.23, 2.85, 22.78], [1.23, 5.93, 23.07], [-6.13, 8.3, 23.73], [-6.14, 12.27, 24.84], [-8.64, 9.92, 25.61], [1.19, 7.01, 26.06], [-6.24, 9.28, 27.58], [-6.14, 14.16, 27.26], [1.32, 4.05, 27.8], [-1.23, 3.72, 6.83], [1.23, 10.06, 7.67], [-3.7, 7.1, 7.65], [-1.23, 1.13, 9.13], [-1.24, 6.14, 9.27], [-3.69, 3.94, 10.07], [-3.69, 7.97, 11.34], [-1.23, 2.16, 12.02], [-1.23, 5.24, 12.31], [1.23, 10.94, 13.67], [-3.69, 5.93, 13.96], [3.69, 8.26, 14.62], [-1.23, 4.22, 15.92], [1.23, 9.98, 16.58], [-3.69, 6.89, 16.87], [-1.23, 1.19, 18.23], [-1.23, 6.2, 18.52], [-3.69, 3.87, 19.18], [-3.69, 7.91, 20.48], [-1.23, 2.16, 21.14], [-1.23, 5.24, 21.43], [1.23, 10.94, 22.78], [-3.69, 5.93, 23.07], [3.68, 8.23, 23.79], [-1.22, 4.16, 24.98], [1.18, 9.94, 25.66], [-3.69, 7.06, 26.15], [3.71, 9.06, 27.5], [-1.24, 6.04, 27.79], [-3.73, 4.02, 27.88], [3.01, 5.79, 44.38], [3.72, 8.68, 44.16], [3.02, 5.79, 41.57], [3.72, 8.68, 40.94], [-5.07, 15.03, 39.18], [1.96, 7.52, 38.6], [-5.07, 15.03, 36.22], [0.55, 1.74, 35.64], [2.97, 5.8, 33.82], [3.74, 8.64, 33.25], [-8.29, 8.01, 30.55], [3.72, 8.8, 30.43], [0.9, 9.26, 44.38], [-3.32, 4.06, 44.16], [0.91, 9.25, 41.57], [-3.31, 4.06, 40.94], [-2.26, 2.32, 39.18], [-0.15, 10.99, 38.6], [-2.26, 2.32, 36.22], [-1.55, 5.21, 35.64], [0.91, 9.21, 33.8], [-3.32, 4.06, 33.42], [-0.54, 3.48, 30.8], [-3.31, 4.07, 30.74], [-0.5, 3.48, 44.38], [0.2, 6.37, 44.16], [-0.5, 3.48, 41.57], [0.2, 6.37, 40.94], [1.26, 4.63, 39.18], [-1.55, 5.21, 38.6], [1.26, 4.63, 36.22], [1.96, 7.52, 35.64], [-0.48, 3.48, 33.83], [0.19, 6.36, 33.12], [3.15, 5.89, 30.23], [0.24, 6.39, 30.01], [-1.21, 12.73, 44.38], [-5.43, 7.52, 44.16], [-1.2, 12.72, 41.57], [-5.42, 7.52, 40.94], [-4.37, 5.79, 39.18], [-7.18, 6.36, 38.6], [-4.37, 5.79, 36.22], [-3.66, 8.67, 35.64], [-1.22, 12.72, 33.85], [-5.43, 7.47, 33.15], [-2.6, 6.93, 30.47], [-5.43, 7.52, 30.04], [-2.61, 6.95, 44.38], [-1.91, 9.84, 44.16], [-2.61, 6.94, 41.57], [-1.91, 9.83, 40.94], [-0.85, 8.1, 39.18], [-3.66, 8.67, 38.6], [-0.85, 8.1, 36.22], [-0.15, 10.99, 35.64], [-2.61, 6.96, 33.77], [-1.9, 9.83, 33.23], [0.93, 9.31, 30.76], [-1.89, 9.91, 30.3], [-8.24, 8.1, 44.38], [-7.54, 10.99, 44.16], [-8.24, 8.1, 41.57], [-7.53, 10.99, 40.94], [-6.48, 9.25, 39.18], [0.55, 1.74, 38.6], [-6.48, 9.25, 36.22], [-5.77, 12.14, 35.64], [-8.21, 8.11, 33.8], [-7.52, 10.99, 33.23], [-4.68, 10.38, 30.9], [-7.46, 10.88, 30.34], [-4.72, 10.42, 44.38], [-4.02, 13.3, 44.16], [-4.72, 10.41, 41.57], [-4.02, 13.3, 40.94], [-2.96, 11.56, 39.18], [-5.77, 12.14, 38.6], [-2.96, 11.56, 36.22], [-7.18, 6.36, 35.64], [-4.72, 10.37, 33.84], [-4.05, 13.32, 33.39], [-1.22, 12.72, 30.73], [-4.0, 13.22, 30.71]], "largest_force_eV_per_A": 0.032}, "run_times": ["structure search with the learned potential PET-MAD and D3 (174 atoms): 176 s on 16 vCPUs (AMD EPYC).", "r²SCAN+rVV10 potentials and edges of a bulk crystal in our DFT code (12 atoms): 16 s on 16 vCPUs (AMD EPYC).", "HSE06 band edges of a bulk crystal in our DFT code (12 atoms): 9 s on 16 vCPUs (AMD EPYC).", "r²SCAN+rVV10 relaxation of a slab in our DFT code, 3 runs (84 to 174 atoms): 52 to 386 s each on 16 vCPUs (AMD EPYC, Intel Xeon).", "r²SCAN+rVV10 single point of a slab in our DFT code (174 atoms): 458 s on 60 vCPUs (Intel Xeon).", "r²SCAN+rVV10 single point of a slab in our DFT code, 2 runs (84 to 90 atoms): 175 to 176 s each on 16 vCPUs (Intel Xeon).", "r²SCAN+rVV10 relaxation of a slab in our DFT code, 2 runs (84 to 174 atoms): 198 to 5,958 s each on 16 vCPUs (AMD EPYC, Intel Xeon).", "r²SCAN+rVV10 single point of a slab in our DFT code (174 atoms): 2,368 s on 60 vCPUs (Intel Xeon).", "r²SCAN+rVV10 single point of a slab in our DFT code (84 atoms): 725 s on 16 vCPUs (Intel Xeon)."]}